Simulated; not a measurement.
{"series": "The slip by 1/2[1 -1 1] on (1 1 0) in bcc V, by biaxial strain", "what_changes": "the biaxial strain", "about": "These values are gathered from the members' own records, and the series may have further members that aren't given here. A pair of members is compared in the methods that have both. The methods disagree on it if two put it in opposite orders, each by more than any stated margin, and it's otherwise too close to tell if one is within that margin. Signs are counted likewise. A percentage is null where the mean size is within the margin. Agreement between methods doesn't show that they're right.", "quantities": [{"quantity": "the highest energy on the straight path, in mJ/m²", "methods_and_checks": [{"for": ["−2% of biaxial strain", "+2% of biaxial strain"], "about": "r²SCAN relaxed a member in the DFT code, with plane waves and PAW, and any other functional is a single point on that structure, scaled to its own volume but for HSE06 and TASK. The strain lies in the fault's plane, and the crystal is free along the normal. The energy of slip hasn't been checked against measurements. The effect of strain or of carriers hasn't been checked against measurements."}, {"for": ["none"], "about": "r²SCAN relaxed a member in the DFT code, with plane waves and PAW, and any other functional is a single point on that structure, scaled to its own volume but for HSE06 and TASK. The energy of slip hasn't been checked against measurements."}], "members": [{"member": "−2% of biaxial strain", "r2SCAN": 682.0, "PBEsol": 726.0, "RPBE": 651.0, "LDA": 735.0}, {"member": "none", "r2SCAN": 714.0, "PBEsol": 746.0, "RPBE": 669.0, "LDA": 757.0}, {"member": "+2% of biaxial strain", "r2SCAN": 779.0, "PBEsol": 795.0, "RPBE": 709.0, "LDA": 815.0}], "agreement": {"margin": 5.0, "all methods": {"on_each_member's_sign": {"agree": 3, "disagree": 0}, "on_each_pair's_order": {"agree": 3, "disagree": 0}}, "PBEsol against r2SCAN": {"on_each_member's_sign": {"agree": 3, "disagree": 0}, "on_each_pair's_order": {"agree": 3, "disagree": 0}, "mean_difference": 30.7, "mean_absolute_difference_as_percent_of_the_mean_size": 4.2, "mean_absolute_difference_in_changes_between_members_as_percent_of_their_mean_size": 28.9}, "RPBE against r2SCAN": {"on_each_member's_sign": {"agree": 3, "disagree": 0}, "on_each_pair's_order": {"agree": 3, "disagree": 0}, "mean_difference": -48.7, "mean_absolute_difference_as_percent_of_the_mean_size": 6.7, "mean_absolute_difference_in_changes_between_members_as_percent_of_their_mean_size": 40.2}, "LDA against r2SCAN": {"on_each_member's_sign": {"agree": 3, "disagree": 0}, "on_each_pair's_order": {"agree": 3, "disagree": 0}, "mean_difference": 44.0, "mean_absolute_difference_as_percent_of_the_mean_size": 6.1, "mean_absolute_difference_in_changes_between_members_as_percent_of_their_mean_size": 17.5}}}]}